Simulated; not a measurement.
{"formula": "Cs2TeF6", "space_group": "P6_3mc", "property": "effective masses", "method": {"name": "r²SCAN without spin–orbit coupling or phonons, as the bare bands' conductivity masses, averaged over each edge's carriers at 300 K", "program": "The DFT code and BoltzTraP2 26.3.1", "known_error": "We have no test on bands as narrow as its holes', whose masses depend strongly on the functional, and whose real carriers often hop as small polarons, while in our tests the electrons' masses of 12 semiconductors were 8% off HSE06's."}, "notes": ["A carrier's mass is the harmonic mean over directions.", "The distance to the next band is the least at one k-point, among the states within 0.1 eV of the edge.", "Spin–orbit coupling on its heavy atoms can change the masses markedly.", "The remaining notes are on the crystal's structure and ground state.", "The gap of a halide in r²SCAN is typically 25 to 35% too narrow, by our tests.", "With spin–orbit coupling a gap in r²SCAN is usually too narrow, so it needn't be nearer the real one than the gap without."], "caution": "Some of these results are doubtful; see the notes after them.", "values": {"electron_mass_mₑ": 1.5, "electron_masses_by_direction_mₑ": {"in the ab plane": 1.7, "along c": 1.2}, "electron_density_of_states_mass_mₑ": 1.4, "effective_density_of_conduction_states_at_300_K_per_cm3": 4.3e+19, "conduction_bottom_at": "Γ", "distance_to_the_next_conduction_band_eV": 0.57, "hole_mass_mₑ": 12, "hole_masses_by_direction_mₑ": {"in the ab plane": 11, "along c": 12}, "hole_density_of_states_mass_mₑ": 22, "effective_density_of_valence_states_at_300_K_per_cm3": 2.7e+21, "valence_top_at": "M", "distance_to_the_next_valence_band_eV": 0.0}, "structure": {"cell": {"a": 6.884, "c": 9.363}, "sites": [["Cs", "2a", 0, 0, 0], ["Cs", "2b", "1/3", "2/3", 0.2479], ["Te", "2b", "1/3", "2/3", 0.8108], ["F", "6c", 0.1607, 0.8393, 0.7478], ["F", "6c", 0.4573, 0.5427, 0.9507]], "relaxed_in": "r²SCAN", "starting_structure": "a guess, made by putting other elements into another crystal's structure, and relaxing or resizing it with learned potentials"}, "ground_state": {"method": "r²SCAN", "program": "dft", "energy_above_hull_meV_per_atom": 0, "magnetic_order": "none"}, "notes_on_the_results": {"notes": ["A check of the slopes at some points suggests that the interpolation makes the holes about 7% too light."]}, "run_times": {"this_property": ["r²SCAN single point with band energies (18 atoms, 48 k-points, bands at 21 k-points): 36 s on 4 vCPUs (Intel Xeon).", "r²SCAN single point with band energies, 4 runs (18 atoms, 48 k-points): from 11 s (bands at 43 k-points) to 58 s (bands at 129 k-points) on 16 vCPUs, summing to 2.2 min.", "BoltzTraP2, band interpolation and Boltzmann transport (18 atoms, 4 bands, 153 irreducible k-points): 7 s on 4 vCPUs (AMD EPYC).", "Together these used 39 vCPU-minutes."]}}